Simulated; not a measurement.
{"series": "Wet etching by OH⁻, with 4 further water molecules: M(OH)₂(H₂O)–PH₂", "what_changes": "the element M", "about": "These values are gathered from the members' own records, and the series may have further members that aren't given here. A pair of members is compared in the methods that have both. The methods disagree on it if two put it in opposite orders, each by more than any stated margin, and it's otherwise too close to tell if one is within that margin. Signs are counted likewise. A percentage is null where the mean size is within the margin. Agreement between methods doesn't show that they're right.", "quantities": [{"quantity": "the free-energy barrier at 25 °C, in kJ/mol, as the largest rise from the separate reactants, their complex or an intermediate", "methods_and_checks": ["Each cluster is a free molecule, whose name gives the bond that breaks after a dash, or as atoms 1 and 2 of its SMILES, and one step's rate isn't a film's etch rate. The functionals' values are def2-TZVPD single points by PySCF 2.15.1, in SMD water unless another continuum is named, on B3LYP-D4's structures, which a learned potential proposed, and with B3LYP-D4's vibrations. Any CCSD(T) is Psi4 1.11's DLPNO, with MP2's correction to the basis limit and ωB97M-V's solvation. The separate reactants are the cluster alone, and the etchant with its waters, each at 1 mol/L but for water, which is pure. Every method's barrier is along the path whose top is the lowest found by ωB97M-V, though it may start from a minimum beside that path, and every method's highest free energy is on that same path, which needn't be the lowest by the other methods. These calculations missed their check against measurements. ωB97M-V's barriers are 13 kJ/mol (17%) off on average for molecules in water, and order 49 of 53 clearly different pairs rightly, but its differences are about as far off as the measured ones are large. Against films' etch rates it's 27 kJ/mol (30%) off for Si, Ge and their compounds, and 44 (54%) too low for metals' oxides. It orders only 24 of 35 clear pairs of films rightly, and wrongly makes nitride faster than silica in dilute HF, and Ge slower than Si in H₂O₂.", "A metal starts with at most four neighbours here, fewer than it has in many solids, and so may react far more easily than its film. Its levels include its uptake of water, which is taken to be fast, so they aren't like for like with a nonmetal's. It can take up only the case's own few waters, which it shares with any second metal, so it may still have too few.", "Water's own path also runs in such a bath, so a barrier above water's doesn't mean that this etchant slows the step."], "members": [{"member": "Ga(OH)₂(H₂O)–PH₂", "note": "Hydrolysis. Its record lists a doubt.", "ωB97M-V": 91.2, "PBE0-D3(BJ)": 91.7, "r²SCAN-D4": 90.9, "LC-ωPBE-D3(BJ)": 92.4, "ωB97M-V in C-PCM": 94.4}, {"member": "In(OH)₂(H₂O)–PH₂", "note": "Hydrolysis.", "ωB97M-V": 100.1, "PBE0-D3(BJ)": 108.1, "r²SCAN-D4": 97.8, "LC-ωPBE-D3(BJ)": 102.2, "ωB97M-V in C-PCM": 103.2}], "agreement": {"margin": 4.0, "all methods": {"on_each_member's_sign": {"agree": 2, "disagree": 0}, "on_each_pair's_order": {"agree": 1, "disagree": 0}}, "PBE0-D3(BJ) against ωB97M-V": {"on_each_member's_sign": {"agree": 2, "disagree": 0}, "on_each_pair's_order": {"agree": 1, "disagree": 0}, "mean_difference": 4.25, "mean_absolute_difference_as_percent_of_the_mean_size": 4.4, "mean_absolute_difference_in_changes_between_members_as_percent_of_their_mean_size": 84.3}, "r²SCAN-D4 against ωB97M-V": {"on_each_member's_sign": {"agree": 2, "disagree": 0}, "on_each_pair's_order": {"agree": 1, "disagree": 0}, "mean_difference": -1.3, "mean_absolute_difference_as_percent_of_the_mean_size": 1.4, "mean_absolute_difference_in_changes_between_members_as_percent_of_their_mean_size": 22.5}, "LC-ωPBE-D3(BJ) against ωB97M-V": {"on_each_member's_sign": {"agree": 2, "disagree": 0}, "on_each_pair's_order": {"agree": 1, "disagree": 0}, "mean_difference": 1.65, "mean_absolute_difference_as_percent_of_the_mean_size": 1.7, "mean_absolute_difference_in_changes_between_members_as_percent_of_their_mean_size": 10.1}, "ωB97M-V in C-PCM against ωB97M-V": {"on_each_member's_sign": {"agree": 2, "disagree": 0}, "on_each_pair's_order": {"agree": 1, "disagree": 0}, "mean_difference": 3.15, "mean_absolute_difference_as_percent_of_the_mean_size": 3.3, "mean_absolute_difference_in_changes_between_members_as_percent_of_their_mean_size": 1.1}}}, {"quantity": "the path's highest free energy above the separate reactants at 25 °C, in kJ/mol", "methods_and_checks": ["Each cluster is a free molecule, whose name gives the bond that breaks after a dash, or as atoms 1 and 2 of its SMILES, and one step's rate isn't a film's etch rate. The functionals' values are def2-TZVPD single points by PySCF 2.15.1, in SMD water unless another continuum is named, on B3LYP-D4's structures, which a learned potential proposed, and with B3LYP-D4's vibrations. Any CCSD(T) is Psi4 1.11's DLPNO, with MP2's correction to the basis limit and ωB97M-V's solvation. The separate reactants are the cluster alone, and the etchant with its waters, each at 1 mol/L but for water, which is pure. Every method's barrier is along the path whose top is the lowest found by ωB97M-V, though it may start from a minimum beside that path, and every method's highest free energy is on that same path, which needn't be the lowest by the other methods. These calculations missed their check against measurements. ωB97M-V's barriers are 13 kJ/mol (17%) off on average for molecules in water, and order 49 of 53 clearly different pairs rightly, but its differences are about as far off as the measured ones are large. Against films' etch rates it's 27 kJ/mol (30%) off for Si, Ge and their compounds, and 44 (54%) too low for metals' oxides. It orders only 24 of 35 clear pairs of films rightly, and wrongly makes nitride faster than silica in dilute HF, and Ge slower than Si in H₂O₂.", "A metal starts with at most four neighbours here, fewer than it has in many solids, and so may react far more easily than its film. Its levels include its uptake of water, which is taken to be fast, so they aren't like for like with a nonmetal's. It can take up only the case's own few waters, which it shares with any second metal, so it may still have too few.", "Water's own path also runs in such a bath, so a barrier above water's doesn't mean that this etchant slows the step."], "members": [{"member": "Ga(OH)₂(H₂O)–PH₂", "ωB97M-V": 42.3, "PBE0-D3(BJ)": 38.3, "r²SCAN-D4": 35.3, "LC-ωPBE-D3(BJ)": 48.3, "ωB97M-V in C-PCM": 22.6}, {"member": "In(OH)₂(H₂O)–PH₂", "ωB97M-V": 66.8, "PBE0-D3(BJ)": 69.3, "r²SCAN-D4": 56.8, "LC-ωPBE-D3(BJ)": 74.1, "ωB97M-V in C-PCM": 42.0}], "agreement": {"margin": 4.0, "all methods": {"on_each_member's_sign": {"agree": 2, "disagree": 0}, "on_each_pair's_order": {"agree": 1, "disagree": 0}}, "PBE0-D3(BJ) against ωB97M-V": {"on_each_member's_sign": {"agree": 2, "disagree": 0}, "on_each_pair's_order": {"agree": 1, "disagree": 0}, "mean_difference": -0.75, "mean_absolute_difference_as_percent_of_the_mean_size": 6.0, "mean_absolute_difference_in_changes_between_members_as_percent_of_their_mean_size": 26.5}, "r²SCAN-D4 against ωB97M-V": {"on_each_member's_sign": {"agree": 2, "disagree": 0}, "on_each_pair's_order": {"agree": 1, "disagree": 0}, "mean_difference": -8.5, "mean_absolute_difference_as_percent_of_the_mean_size": 15.6, "mean_absolute_difference_in_changes_between_members_as_percent_of_their_mean_size": 12.2}, "LC-ωPBE-D3(BJ) against ωB97M-V": {"on_each_member's_sign": {"agree": 2, "disagree": 0}, "on_each_pair's_order": {"agree": 1, "disagree": 0}, "mean_difference": 6.65, "mean_absolute_difference_as_percent_of_the_mean_size": 12.2, "mean_absolute_difference_in_changes_between_members_as_percent_of_their_mean_size": 5.3}, "ωB97M-V in C-PCM against ωB97M-V": {"on_each_member's_sign": {"agree": 2, "disagree": 0}, "on_each_pair's_order": {"agree": 1, "disagree": 0}, "mean_difference": -22.2, "mean_absolute_difference_as_percent_of_the_mean_size": 40.8, "mean_absolute_difference_in_changes_between_members_as_percent_of_their_mean_size": 20.8}}}]}